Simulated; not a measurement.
{"property": "nucleation of a metal on a surface: a small cluster, flat against heaped", "metal": "Zn", "atoms": 3, "substrate": "monolayer MoTe₂", "series": ["Zn clusters on monolayer MoTe₂, by the number of atoms", "Clusters of 3 atoms on monolayer MoTe₂, by the metal", "Clusters of 3 Zn atoms, by the substrate"], "slab": "It's one free-standing layer. Its cell has 48 atoms.", "method": "Plane-wave PAW DFT, with a dipole correction, a 2×2 k-mesh and 0.03 eV of Gaussian smearing, from which the energies are extrapolated to none. r²SCAN+rVV10 (cutoff 450 eV) chose the structures. PBEsol (420 eV) and rev-vdW-DF2 (420 eV) relaxed those again wherever they give a value, with no wider search. Each of these has its own lattice constant. In the DFT code each final energy had a search for lower electronic states with collinear spins, which doesn't try every magnetic order. There is no spin–orbit, zero-point or thermal term, and no vibrations were calculated. The free atom is in each method's lowest state, which needn't be the real atom's.", "search": "The learned potentials PET-MAD-S v1.6.0 and PET-OMat-S v1.0.0 (with D3) and a third one relaxed 390 random, grown and altered starts, and any that split or came within 4.3 Å of its periodic image was dropped. r²SCAN+rVV10 at 450 eV on a 1×1 k-mesh shifted off Γ began to relax 15 of their low structures, and went on with 10, of which 2 had the full settings. A potential also chose some of the relaxations' steps, but every structure here ends on DFT's own forces (at most 0.06 eV/Å, or 0.08 in the other relaxed methods).", "definitions": "A cluster is heaped if an atom sits on top of others, or stands over 1.2 Å above one and clearly further from the slab, so an upright one counts. Any other is called flat, and can be tilted, puckered or even three-dimensional. Either may be a saddle. One under which a bond of the slab has parted counts apart, as reacted. Reactions, alloying and defects weren't searched for. But for their difference, the energies are of the lower of flat and heaped, and a positive binding is a gain.", "known_errors": "This method missed our own marks against measurements. In r²SCAN+rVV10, dimers' binding on metals had a median error of 47% (0.09 eV; always guessing the measured median gives 34%), too strong in 6 of 14, with the right sign in 10 of 11 changes over 0.1 eV. Lone atoms' binding, nearly all on metals, had a median error of 26% (0.53 eV; always guessing the measured median gives 15%), too strong in 21 of 26, with the right sign in 48 of 62 changes over 0.1 eV. Whether the flat cluster of six is the lower gave the observed wetting in 50 of 59 pairs, and wrongly said 'wets' in 9 and 'does not wet' in 0, while guessing that metals alone are wetted gets 50. No nitride, silica or passivated face was among these. A search of twice the effort from another seed, on 25 random pairs of this sort, ended over 0.1 eV lower for 8 of 129 structures and as much higher for 1 (by at most 1.2 eV, or 11% of that one's binding against free atoms). It found 6 forms that the first hadn't, and missed 3. With a denser mesh (and a metal one layer thicker) or a wider sheet, the binding per atom of 12 clusters of four against free atoms moved by at most 0.09 eV (2%). Heaped less flat moved by at most 0.11 eV (10% of its mean size), but for one case whose new search missed the lowest heap, by 2.0 eV.", "energies_eV": {"binding per atom, against lone adatoms": {"r²SCAN+rVV10": 0.28, "PBEsol": 0.29, "rev-vdW-DF2": 0.14}, "binding of the last atom, against a lone adatom": {"r²SCAN+rVV10": 0.61, "PBEsol": 0.6, "rev-vdW-DF2": 0.32}, "energy per atom over the bulk metal": {"r²SCAN+rVV10": 1.19, "PBEsol": 1.09, "rev-vdW-DF2": 0.81}, "binding per atom, against free atoms": {"r²SCAN+rVV10": 0.49, "PBEsol": 0.5, "rev-vdW-DF2": 0.3}}, "agreement_on_the_sign": {"binding per atom, against lone adatoms": "all 3 methods agree"}, "forms_not_found": {"heaped": "Of the heaped structures that r²SCAN+rVV10 followed, 7 became flat."}, "structures_in_r²SCAN+rVV10": {"surface_cell_ang": [[14.16, 0.0], [7.08, 12.26]], "flat": {"shape": "planar", "raised_atoms": 0, "distances_between_neighbours_ang": [2.6, 2.61, 2.61], "each_atom's_nearest_in_the_slab_ang": ["Te 3.11, Te 3.53, Te 3.57", "Te 3.15", "Te 3.11, Te 3.52"], "heights_over_the_clean_slab's_highest_atom_but_H_ang": [2.67, 2.76, 2.67], "largest_move_of_a_slab_atom_but_H_ang": 0.03, "bader_charge_e": 0.16, "atoms'_Hirshfeld_moments_muB": [0.0, 0.0, 0.0], "moment_of_the_cell_muB": 0.0, "highest_filled_and_lowest_empty_level_on_the_mesh_from_the_vacuum_eV": [-5.08, -3.8], "binding_within_the_cluster_lifted_off_and_frozen_eV": 0.45, "binding_of_that_frozen_cluster_to_the_slab_eV": 1.02, "distance_to_its_periodic_image_ang": 11.5, "atoms_from_its_middle_ang": ["Zn -1.30 0.76 -0.03", "Zn 1.31 0.75 0.06", "Zn -0.01 -1.50 -0.03"], "nearest_slab_atoms_ang": ["Te 0.05 0.03 -2.73", "Te -1.73 -3.04 -2.69", "Te -3.50 0.02 -2.69", "Te -1.72 3.10 -2.69", "Te 1.83 -3.04 -2.69"]}}, "lone_adatom": {"binding_against_the_free_atom_eV": {"r²SCAN+rVV10": 0.21, "PBEsol": 0.2, "rev-vdW-DF2": 0.15}, "in_r²SCAN+rVV10": {"each_atom's_nearest_in_the_slab_ang": ["Te 3.48"], "heights_over_the_clean_slab's_highest_atom_but_H_ang": [2.81], "largest_move_of_a_slab_atom_but_H_ang": 0.02, "bader_charge_e": 0.04, "atoms'_Hirshfeld_moments_muB": [0.0], "moment_of_the_cell_muB": 0.0, "highest_filled_and_lowest_empty_level_on_the_mesh_from_the_vacuum_eV": [-5.22, -3.84]}}, "free_atom's_unpaired_electrons": {"r²SCAN+rVV10": 0.0, "PBEsol": 0.0, "rev-vdW-DF2": 0.0, "HSE06+D3(BJ)": 0.0}, "bulk_metal_cohesive_energy_eV": {"r²SCAN+rVV10": 1.69, "PBEsol": 1.58, "rev-vdW-DF2": 1.1}, "clean_slab_in_r²SCAN+rVV10": {"band_edges_from_the_vacuum_on_a_3x3_mesh_through_Gamma_eV": [-5.07, -3.9]}, "other_runs": "Those of the lone adatom, the clean slab and the other references are in this pair's record of two atoms, and each smaller cluster's in its own.", "run_times": ["relaxations with a learned potential, and not DFT, 3 runs (51 atoms): 1 to 13 s each on one shared H100.", "search for a cluster's structures on the learned potential PET-MAD-S v1.6.0 (51 atoms): 199 s on 8 vCPUs (AMD EPYC).", "search for a cluster's structures on the learned potential PET-OMat-S v1.0.0 (51 atoms): 165 s on 8 vCPUs (AMD EPYC).", "r²SCAN+rVV10 points of a first look at a cluster, in the DFT code, 6 runs (51 atoms): 11 to 14 s each on one H100.", "r²SCAN+rVV10 points of a first look at a cluster (first steps chosen on PET-MAD-S v1.6.0, corrected to them), in the DFT code, 4 runs (51 atoms): 18 to 24 s each on one H100.", "r²SCAN+rVV10 points of a first look at a cluster (first steps chosen on PET-OMat-S v1.0.0, corrected to them), in the DFT code, 5 runs (51 atoms): 17 to 28 s each on one H100.", "r²SCAN+rVV10 points that relax a cluster, in the DFT code, 5 runs (51 atoms): 11 to 29 s each on one H100.", "r²SCAN+rVV10 points that relax a cluster (first steps chosen on PET-OMat-S v1.0.0, corrected to them), in the DFT code, 3 runs (51 atoms): 18 to 22 s each on one H100.", "r²SCAN+rVV10 points that relax a cluster (first steps chosen on PET-MAD-S v1.6.0, corrected to them), in the DFT code (51 atoms): 33 s on one H100.", "r²SCAN+rVV10 points that relax a cluster, with the search for lower states (first steps chosen on PET-OMat-S v1.0.0, corrected to them), in the DFT code (51 atoms): 29 s on one H100.", "r²SCAN+rVV10 points that relax a cluster, with the search for lower states, in the DFT code (51 atoms): 26 s on one H100.", "PBEsol points that relax a cluster, with the search for lower states (first steps chosen on PET-OMat-S v1.0.0, corrected to them), in the DFT code (51 atoms): 18 s on one H100.", "rev-vdW-DF2 points that relax a cluster, with the search for lower states (first steps chosen on PET-OMat-S v1.0.0, corrected to them), in the DFT code (51 atoms): 33 s on one H100.", "r²SCAN+rVV10 single points of a cluster lifted off its slab, with the search for lower states, in the DFT code (3 atoms): 11 s on one H100."]}